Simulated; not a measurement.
{"material": "I4/mcm Fe₂B(101) on Pmn2₁ Cu₃PSe₄(110)", "family": "metals on semiconductors and insulators", "design": {"substrate": "Cu3PSe4", "film": "Fe2B", "fit": 1}, "method": "One abrupt interface between two stoichiometric slabs in vacuum, at 0 K, with the film strained to the substrate. Indices are on the axes of each space group's standard setting. Each crystal was relaxed beforehand in r²SCAN+rVV10 in VASP. The learned potential PET-MAD ranked its faces and endings, and with D3 chose the arrangement, and but for magnetic metals and some other magnets set the film's thinning and inner displacements and each slab's far face, which DFT holds as they are. r²SCAN+rVV10 in our DFT code (PAW, 480 eV, dipole correction) relaxed up to 6 Å on each side of the interface, and the same atoms of each slab alone, for up to three pairs of endings. The values are those of the pair with the highest work of separation less the cost of its two cuts, which is the potential's less what the bare slabs gain in DFT. Band edges are those of the unstrained bulk crystals in HSE06, plus any spin–orbit shift from r²SCAN in VASP, lined up by the atoms' potentials in each slab's middle, and followed to the interface along any field there.", "check_against_measurements": {"summary": "The barriers were compared with published measurements on 249 pairs, whatever face was measured and with a pair's two barriers related by its measured gap, and were 0.45 eV off for electrons and 0.53 for holes (root mean square), with the largest misses on wide gaps. Their differences between two substrates under one metal beat predicting none, though for electrons only narrowly without the gaps of over 5 eV, but those between two metals on one substrate didn't: they were 0.44 eV off against 0.38, though 70% of those measured at 0.2 eV or more had the right sign. The works were compared with those of 62 pairs, mostly from liquid drops on ceramics or glass and then raised by 28% (the median by which the solid metals' calculated surface energies exceed their liquids' measured surface tensions), and were 0.76 J/m² too high on average, most of all on nitrides, SiC and diamond, and their differences were worse than predicting none (1.04 against 0.54 J/m²). The dipole is unchecked. Where two metals' barriers were calculated to differ by 0.65 eV or more, the measured difference was typically a third of that, so a ranking of metals is the calculation's, and may not hold in real contacts. The 25 electron barriers that were calculated at 0.6 eV or less, with 1.5 eV or more for holes, were 0.5 eV too low on average. About a fifth of the library was added after this comparison: most of its magnets, ordered alloys and semimetals, every crystal of over 24 atoms, and those with Pr, Nd or a noble gas. Eleven electron barriers with those metals, seven of them Cr's, were then 0.77 eV off, or 0.43 without Cr on BN, which was 2.2 eV too low. Three more were stopped unfinished.", "properties": {"electron barrier": {"bar": "missed, with an error in a change of substrate of 0.63 eV, against a bar of 0.40 and 1.31 for predicting no change", "least_change_taken_as_resolved": "0.65 eV"}, "hole barrier": {"bar": "missed, with an error in a change of substrate of 0.80 eV, against a bar of 0.40 and 1.71 for predicting no change", "least_change_taken_as_resolved": "0.8 eV"}}, "failed": {"a barrier's change between two metals on one substrate": "an error of 0.44 eV, against a bar of 0.40 and 0.38 for predicting no change", "work of separation": "an error in a change of 1.04 J/m², against a bar of 0.45 and 0.54 for predicting no change"}}, "known_limit": "Against measurements of liquid metals on crystals with a gap, this method's works of separation did worse than predicting no change. They are those of ideal, clean faces, and can be many times the measured ones, above all on diamond, SiC and nitrides.", "warnings": ["Nothing tests how far the two crystals would react in time, or whether this interface could be grown. Other faces, endings or oxygen contents can give very different values."], "caution": "Some of these results are doubtful; see the notes after them.", "substrate": {"formula": "Cu3PSe4", "space_group": "Pmn2_1", "lattice_lengths_A": [7.638, 6.639, 6.357], "face": "(110)", "cells_in_the_ending": 1, "outer_planes_before_relaxing": "CuSe, CuSe at 0.4 Å, CuSe at 1.2 Å, PSe at 1.7 Å", "on_the_relaxed_bare_face": "each element's outermost atom lies at a depth of 0.0 Å for Se, 0.8 Å for Cu and 1.6 Å for P", "hse06_gap_eV": 1.07, "r2scan_rvv10_gap_without_spin_orbit_coupling_eV": 0.37, "spin_orbit_coupling_included": true, "bare_ionisation_energy_eV": 5.16, "bare_electron_affinity_eV": 4.09}, "film": {"formula": "Fe2B", "space_group": "I4/mcm", "lattice_lengths_A": [5.081, 5.081, 4.226], "face": "(101)", "cells_in_the_ending": 1, "outer_planes_before_relaxing": "FeB, Fe at 0.5 Å, FeB at 1.8 Å, Fe at 2.2 Å", "on_the_relaxed_bare_face": "each element's outermost atom lies at a depth of 0.0 Å for Fe and 0.4 Å for B", "note": "The lattice lengths are the unstrained crystal's, and the bare levels the strained film's.", "bare_work_function_eV": 4.21}, "fit": "4 cells of Fe₂B(101) on 1 of Cu₃PSe₄(110), with [10-1] along [001], in 64.3 Å² and 164 atoms; the film is strained by −0.4% and −3.8% in the plane and +2.3% along its normal", "values": {"electron_barrier_eV": 0.62, "hole_barrier_eV": 0.45, "work_of_separation_J_per_m2": 1.77, "shortest_distance_across_A": 2.07, "interface_dipole_eV": -0.5}, "standard_errors": {"electron_barrier_eV": 0.2, "hole_barrier_eV": 0.2, "interface_dipole_eV": 0.2}, "definitions": {"electron_barrier_eV": "The substrate's conduction edge less the Fermi level.", "hole_barrier_eV": "The Fermi level less the substrate's valence edge.", "work_of_separation_J_per_m2": "The energy to part the interface into two relaxed slabs, with the film still strained.", "shortest_distance_across_A": "The shortest distance between an atom of the substrate and one of the film.", "interface_dipole_eV": "How far joining raises the film's levels against the substrate's, from where a common vacuum level puts them.", "standard_errors": "Rough allowances for tied endings, a field in a slab, charge in r²SCAN's bands or a semimetal's gap on the k-mesh. They aren't statistical, and leave out the method's own error."}, "search": ["the learned potential PET-MAD, with D3's dispersion, relaxed 32 placings, and has a work of separation of 2.89 J/m² for this one", "Cu₃PSe₄ ends, before relaxing and in one cell of its face, in CuSe, CuSe at 0.4 Å, CuSe at 1.2 Å, PSe at 1.7 Å", "Fe₂B ends, before relaxing and in one cell of its face, in FeB, Fe at 0.5 Å, FeB at 1.8 Å, Fe at 2.2 Å", "the potential has no spin, and was given Cr in place of Fe", "in the search, ferromagnetic Fe₂B kept its bulk's structure throughout"], "other_endings": [], "bonding": "shortest distance across 2.07 Å (B–Cu, the film's atom first); contacts within 1.17 times their covalent radii and 0.7 Å of both atoms' shortest: B–Cu 4.7 per nm² at 2.07–2.22 Å, Fe–P 1.6 per nm² at 2.31 Å, Fe–Se 20.2 per nm² at 2.37–2.92 Å, Fe–Cu 14.0 per nm² at 2.53–2.74 Å", "structure": {"cell_A": [[6.357, 0.0, 0.0], [0.0, 10.12, 0.0], [0.0, 0.0, 50.4]], "symbols": "Cu Se Se Cu Cu Se P Se Se P Se Cu Cu Se Se Cu Cu Se Se Cu Cu Se P Se Se P Se Cu Cu Se Se Cu Cu Se Se Cu Cu Se P Se Se P Se Cu Cu Se Se Cu Cu Se Se Cu Cu Se P Se Se P Se Cu Cu Se Se Cu Cu Se Se Cu Cu Se P Se Se P Se Cu Cu Se Se Cu Fe B Fe Fe B Fe Fe B Fe Fe B Fe Fe B Fe Fe B Fe Fe B Fe Fe B Fe Fe B Fe Fe B Fe Fe B Fe Fe B Fe Fe B Fe Fe B Fe Fe B Fe Fe B Fe Fe B Fe Fe B Fe Fe B Fe Fe B Fe Fe B Fe Fe B Fe Fe B Fe Fe B Fe Fe B Fe Fe B Fe Fe B Fe Fe B Fe", "substrate_atoms": 80, "positions_from_the_learned_potential_A": [[0.3, 2.48, 8.27], [2.45, 2.02, 7.42], [5.59, 4.55, 7.93], [3.43, 3.85, 8.49], [0.41, 8.81, 9.58], [2.48, 8.78, 8.55], [3.22, 0.7, 9.05], [5.5, 0.53, 8.82], [2.25, 5.24, 9.91], [6.35, 5.1, 9.95], [5.47, 7.13, 10.45], [3.09, 7.41, 10.34], [0.09, 1.41, 10.86], [2.48, 1.42, 11.1], [5.63, 3.62, 11.49], [3.23, 3.7, 11.46], [0.02, 8.0, 12.49], [2.4, 7.93, 12.52], [5.63, 0.13, 12.84], [3.27, 0.0, 12.85], [0.09, 4.43, 13.58], [2.46, 4.43, 13.71], [3.2, 6.55, 14.11], [5.47, 6.52, 14.14], [2.29, 0.85, 14.84], [0.02, 0.82, 14.88], [5.63, 2.94, 15.27], [3.27, 2.94, 15.41], [0.09, 7.36, 16.13], [2.46, 7.23, 16.15], [5.58, 9.56, 16.47], [3.18, 9.52, 16.51], [0.0, 3.61, 17.48], [2.4, 3.57, 17.53], [5.63, 5.9, 17.85], [3.27, 5.77, 17.87], [0.09, 0.07, 18.59], [2.46, 0.08, 18.72], [3.2, 2.19, 19.12], [5.47, 2.16, 19.15], [2.29, 6.61, 19.85], [0.02, 6.58, 19.89], [5.63, 8.7, 20.28], [3.27, 8.7, 20.42], [0.09, 3.01, 21.14], [2.46, 2.88, 21.16], [5.58, 5.2, 21.48], [3.18, 5.16, 21.52], [0.0, 9.38, 22.5], [2.4, 9.34, 22.54], [5.63, 1.54, 22.86], [3.27, 1.41, 22.88], [0.09, 5.84, 23.6], [2.46, 5.84, 23.73], [3.2, 7.96, 24.13], [5.47, 7.93, 24.16], [2.29, 2.26, 24.87], [0.02, 2.23, 24.9], [5.63, 4.34, 25.29], [3.27, 4.35, 25.43], [0.09, 8.77, 26.15], [2.46, 8.64, 26.17], [5.6, 0.81, 26.48], [3.23, 0.75, 26.42], [0.14, 5.36, 27.4], [2.55, 5.3, 27.45], [5.8, 7.49, 28.12], [3.47, 7.46, 28.04], [0.21, 1.27, 28.61], [2.64, 1.61, 28.61], [3.39, 3.75, 28.85], [5.68, 3.58, 28.73], [2.33, 8.51, 30.11], [0.27, 9.72, 30.22], [4.65, 1.57, 31.34], [1.42, 1.47, 30.77], [4.46, 4.21, 30.77], [1.43, 4.04, 31.23], [4.8, 6.75, 31.29], [1.19, 6.6, 30.78], [5.29, 7.75, 42.98], [0.21, 6.07, 42.7], [4.67, 5.22, 42.42], [3.41, 6.91, 41.31], [1.51, 6.07, 41.04], [5.96, 6.91, 40.76], [4.71, 5.22, 39.65], [2.81, 6.07, 39.38], [0.91, 5.22, 39.1], [6.01, 6.91, 37.99], [4.11, 6.07, 37.71], [5.39, 4.38, 37.44], [0.95, 5.22, 36.33], [5.41, 6.07, 36.05], [3.51, 5.22, 35.78], [5.43, 4.38, 34.66], [0.35, 6.07, 34.39], [4.81, 6.91, 34.11], [3.55, 5.22, 33.0], [1.65, 6.07, 32.73], [6.11, 5.22, 32.45], [5.29, 2.69, 42.98], [0.21, 1.01, 42.7], [4.67, 0.16, 42.42], [3.41, 1.85, 41.31], [1.51, 1.01, 41.04], [5.96, 1.85, 40.76], [4.71, 0.16, 39.65], [2.81, 1.01, 39.38], [0.91, 0.16, 39.1], [6.01, 1.85, 37.99], [4.11, 1.01, 37.71], [5.39, 9.44, 37.44], [0.95, 0.16, 36.33], [5.41, 1.01, 36.05], [3.51, 0.16, 35.78], [5.43, 9.44, 34.66], [0.35, 1.01, 34.39], [4.81, 1.85, 34.11], [3.55, 0.16, 33.0], [1.65, 1.01, 32.73], [6.11, 0.16, 32.45], [2.11, 5.22, 42.98], [3.39, 3.54, 42.7], [1.49, 2.69, 42.42], [0.23, 4.38, 41.31], [4.69, 3.54, 41.04], [2.79, 4.38, 40.76], [1.53, 2.69, 39.65], [5.99, 3.54, 39.38], [4.09, 2.69, 39.1], [2.83, 4.38, 37.99], [0.93, 3.54, 37.71], [2.21, 1.85, 37.44], [4.13, 2.69, 36.33], [2.23, 3.54, 36.05], [0.33, 2.69, 35.78], [2.25, 1.85, 34.66], [3.53, 3.54, 34.39], [1.63, 4.38, 34.11], [0.37, 2.69, 33.0], [4.83, 3.54, 32.73], [2.93, 2.69, 32.45], [2.11, 0.16, 42.98], [3.39, 8.6, 42.7], [1.49, 7.75, 42.42], [0.23, 9.44, 41.31], [4.69, 8.6, 41.04], [2.79, 9.44, 40.76], [1.53, 7.75, 39.65], [5.99, 8.6, 39.38], [4.09, 7.75, 39.1], [2.83, 9.44, 37.99], [0.93, 8.6, 37.71], [2.21, 6.91, 37.44], [4.13, 7.75, 36.33], [2.23, 8.6, 36.05], [0.33, 7.75, 35.78], [2.25, 6.91, 34.66], [3.53, 8.6, 34.39], [1.63, 9.44, 34.11], [0.37, 7.75, 33.0], [4.83, 8.6, 32.73], [2.93, 7.75, 32.45]], "relaxed_positions_A": [[0.3, 2.48, 8.27], [2.45, 2.02, 7.42], [5.59, 4.55, 7.93], [3.43, 3.85, 8.49], [0.41, 8.81, 9.58], [2.48, 8.78, 8.55], [3.22, 0.7, 9.05], [5.5, 0.53, 8.82], [2.25, 5.24, 9.91], [6.35, 5.1, 9.95], [5.47, 7.13, 10.45], [3.09, 7.41, 10.34], [0.09, 1.41, 10.86], [2.48, 1.42, 11.1], [5.63, 3.62, 11.49], [3.23, 3.7, 11.46], [0.02, 8.0, 12.49], [2.4, 7.93, 12.52], [5.63, 0.13, 12.84], [3.27, 0.0, 12.85], [0.09, 4.43, 13.58], [2.46, 4.43, 13.71], [3.2, 6.55, 14.11], [5.47, 6.52, 14.14], [2.29, 0.85, 14.84], [0.02, 0.82, 14.88], [5.63, 2.94, 15.27], [3.27, 2.94, 15.41], [0.09, 7.36, 16.13], [2.46, 7.23, 16.15], [5.58, 9.56, 16.47], [3.18, 9.52, 16.51], [0.0, 3.61, 17.48], [2.4, 3.57, 17.53], [5.63, 5.9, 17.85], [3.27, 5.77, 17.87], [0.09, 0.07, 18.59], [2.46, 0.08, 18.72], [3.2, 2.19, 19.12], [5.47, 2.16, 19.15], [2.29, 6.61, 19.85], [0.02, 6.58, 19.89], [5.63, 8.7, 20.28], [3.27, 8.7, 20.42], [0.09, 3.01, 21.14], [2.46, 2.88, 21.16], [5.58, 5.2, 21.48], [3.18, 5.16, 21.52], [0.0, 9.38, 22.5], [2.4, 9.34, 22.54], [5.63, 1.54, 22.86], [3.27, 1.41, 22.88], [0.09, 5.84, 23.6], [2.46, 5.84, 23.73], [3.2, 7.96, 24.13], [5.47, 7.93, 24.16], [2.29, 2.26, 24.87], [0.02, 2.23, 24.9], [5.63, 4.34, 25.29], [3.27, 4.35, 25.43], [0.09, 8.77, 26.15], [2.46, 8.64, 26.17], [5.62, 0.8, 26.5], [3.25, 0.74, 26.41], [0.11, 5.3, 27.4], [2.52, 5.24, 27.48], [5.78, 7.46, 28.02], [3.44, 7.41, 28.05], [0.23, 1.25, 28.66], [2.65, 1.55, 28.61], [3.4, 3.68, 28.85], [5.67, 3.52, 28.74], [2.31, 8.38, 30.05], [0.25, 9.59, 30.15], [4.7, 1.66, 31.44], [1.53, 1.27, 30.86], [4.43, 4.15, 30.83], [1.38, 3.98, 31.03], [4.78, 6.55, 31.12], [1.25, 6.46, 30.91], [5.3, 7.79, 42.95], [0.22, 6.11, 42.67], [4.68, 5.26, 42.4], [3.42, 6.95, 41.29], [1.52, 6.11, 41.01], [5.98, 6.95, 40.74], [4.72, 5.26, 39.62], [2.82, 6.11, 39.35], [0.92, 5.26, 39.07], [6.02, 6.95, 37.96], [4.12, 6.11, 37.69], [5.38, 4.41, 37.43], [0.96, 5.27, 36.32], [5.38, 6.1, 36.1], [3.48, 5.25, 35.76], [5.47, 4.45, 34.72], [0.39, 6.13, 34.38], [4.79, 6.91, 34.14], [3.52, 5.27, 32.92], [1.6, 6.14, 32.98], [6.13, 5.19, 32.53], [5.3, 2.73, 42.95], [0.22, 1.05, 42.67], [4.68, 0.2, 42.4], [3.42, 1.89, 41.29], [1.52, 1.05, 41.01], [5.98, 1.89, 40.74], [4.72, 0.2, 39.62], [2.82, 1.05, 39.35], [0.92, 0.2, 39.07], [6.02, 1.89, 37.96], [4.12, 1.05, 37.69], [5.38, 9.47, 37.44], [0.95, 0.21, 36.31], [5.37, 1.03, 36.1], [3.49, 0.18, 35.76], [5.47, 9.52, 34.7], [0.4, 1.04, 34.31], [4.8, 1.83, 34.11], [3.52, 0.15, 32.92], [1.6, 1.01, 32.92], [6.18, 0.01, 32.36], [2.12, 5.26, 42.95], [3.4, 3.58, 42.67], [1.5, 2.73, 42.4], [0.24, 4.42, 41.29], [4.7, 3.58, 41.01], [2.8, 4.42, 40.74], [1.54, 2.73, 39.62], [6.0, 3.58, 39.35], [4.1, 2.73, 39.07], [2.84, 4.42, 37.96], [0.94, 3.58, 37.69], [2.2, 1.88, 37.43], [4.14, 2.73, 36.31], [2.2, 3.56, 36.1], [0.31, 2.7, 35.75], [2.28, 1.91, 34.69], [3.57, 3.6, 34.38], [1.62, 4.39, 34.15], [0.35, 2.71, 32.88], [4.77, 3.61, 32.95], [2.84, 2.77, 32.51], [2.12, 0.2, 42.95], [3.4, 8.64, 42.67], [1.5, 7.79, 42.4], [0.24, 9.48, 41.29], [4.7, 8.64, 41.01], [2.8, 9.48, 40.74], [1.54, 7.79, 39.62], [6.0, 8.64, 39.35], [4.1, 7.79, 39.07], [2.84, 9.48, 37.96], [0.94, 8.64, 37.69], [2.21, 6.94, 37.43], [4.14, 7.8, 36.31], [2.2, 8.63, 36.09], [0.31, 7.78, 35.76], [2.29, 6.99, 34.7], [3.57, 8.66, 34.35], [1.63, 9.43, 34.12], [0.34, 7.8, 32.93], [4.78, 8.68, 32.96], [2.93, 7.77, 32.41]], "largest_force_eV_per_A": 0.061}, "notes_on_the_results": {"warnings": ["The Fermi level has reached r²SCAN's own valence band, whose carriers hold it back, so the barriers are less sure. The edges are read just behind the relaxed atoms.", "The joined cell has rearranged, moving an atom of Se in Cu₃PSe₄ by 2.2 Å, and another search could end elsewhere.", "The crystals have begun to react or mix, and the values include that. These atoms have lost at least half of their shortest bonds to their own crystal, and are bonded to the other: 1 P of Cu₃PSe₄ (from Se to Fe) and 1 Se of Cu₃PSe₄ (from P to Fe)."]}, "run_times": ["structure search with the learned potential PET-MAD and D3 (164 atoms): 282 s on 16 vCPUs (Intel Xeon).", "r²SCAN+rVV10 potentials and edges of a bulk crystal in our DFT code (16 atoms): 9 s on 16 vCPUs (AMD EPYC).", "HSE06 band edges of a bulk crystal in our DFT code (16 atoms): 11 s on 16 vCPUs (AMD EPYC).", "r²SCAN+rVV10 relaxation of a slab in our DFT code, 3 runs (80 to 164 atoms): 152 to 4,058 s each on 16 vCPUs (AMD EPYC, Intel Xeon).", "r²SCAN+rVV10 single point of a slab in our DFT code (164 atoms): 2,274 s on 60 vCPUs (Intel Xeon).", "r²SCAN+rVV10 single point of a slab in our DFT code, 2 runs (80 to 84 atoms): 141 to 182 s each on 16 vCPUs (AMD EPYC)."]}